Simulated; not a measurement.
{"formula": "Rb2Mg5P4", "space_group": "Cmcm", "property": "orbital make-up of the electronic states", "method": {"name": "r²SCAN, with Löwdin's projections of the states", "program": "our DFT code", "known_error": "In our tests on 61 crystals, our DFT code and VASP agreed within 0.05 eV on a centre and 1 point on a share nine times in ten, but another choice of orbitals often changes a share by 10 to 60% of itself, and typically moves a centre by 0.1 eV, or by 0.3 for an early metal's d and 0.7 for a metal's p."}, "notes": ["Our DFT code projects the states on free atoms' orbitals, made orthogonal by Löwdin's method, and our own script averages over energy, so counts and shares are approximate.", "A shell's centre is the mean energy of the middle 80% of its filled states, over all its element's atoms, and its marks are the means around their 10% and 90% points. Its count includes its share of the bonds, so a formally empty shell has one too.", "Energies are from the valence-band top, and states are counted down to −17 eV. A shell may have gaps between its marks, so its centre is a mean and needn't be a level. Weight in a distant band can pull a mark far out, and the centre too.", "The shares of the highest filled and the lowest empty state are means over any states that are degenerate with them. Those within 0.3 eV can differ, since a flatter band nearby can outweigh that state.", "These states are calculated without spin–orbit coupling, which would split Rb 4p.", "The remaining notes are on the crystal's structure and ground state.", "The gap in r²SCAN is typically 20 to 30% too narrow, by our tests."], "caution": "Some of these results are doubtful; see the notes after them.", "values": {"filled_shells": {"Rb 4p": {"electrons_per_atom": 6.0, "centre_eV": -11.31, "lower_mark_eV": -11.6, "upper_mark_eV": -11.0}, "P 3p": {"electrons_per_atom": 5.0, "centre_eV": -1.49, "lower_mark_eV": -3.3, "upper_mark_eV": -0.4}}, "shares_within_0.3_eV_of_the_valence_band_top_percent": {"P 3p": 95, "the rest": 5}, "shares_within_0.3_eV_of_the_conduction_band_bottom_percent": {"P 3p": 4, "the rest": 96}, "shares_of_the_highest_filled_state_percent": {"P 3p": 97, "the rest": 3}, "shares_of_the_lowest_empty_state_percent": {"the rest": 100}}, "structure": {"cell": {"a": 11.937, "b": 7.179, "c": 12.048}, "sites": [["Rb", "8e", 0.2108, 0, 0], ["Mg", "4c", 0, 0.0087, 0.25], ["Mg", "8f", 0, 0.3576, 0.6084], ["Mg", "8g", 0.1458, 0.3754, 0.25], ["P", "8f", 0, 0.2773, 0.0982], ["P", "8g", 0.1549, 0.7456, 0.25]], "relaxed_in": "r²SCAN", "starting_structure": "a guess, made by putting other elements into another crystal's structure, and relaxing or resizing it with learned potentials"}, "ground_state": {"method": "r²SCAN", "program": "our DFT code", "energy_above_hull_meV_per_atom": 0, "magnetic_order": "none"}, "notes_on_the_results": {"notes": ["The highest energy at which Rb 4p holds most of the states is −11.00 eV, and the next band begins 0.80 eV above that.", "The rest of the states lies in shells that aren't named, such as most elements' outer s, or in no orbital, as between the atoms. At the conduction-band bottom it is so large that the named shells are a poor description. Most metals' empty p shells aren't projected on, so their neighbours' counts and shares take in part of that weight."]}, "run_times": {"this_property": ["Our DFT code, r²SCAN single point with density of states (22 atoms, 48 k-points, 405-point k-mesh for the density of states): 20 s on 16 vCPUs (AMD EPYC)."]}}